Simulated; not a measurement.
{"material": "P4/mmm NbIr(101) on Cmcm Ta₃N₅(110)", "family": "metals on semiconductors and insulators", "design": {"substrate": "Ta3N5", "film": "NbIr", "fit": 1}, "method": "One abrupt interface between two stoichiometric slabs in vacuum, at 0 K, with the film strained to the substrate. Each crystal was relaxed beforehand in r²SCAN+rVV10 in VASP. The learned potential PET-MAD ranked its faces and endings, and with D3 chose the arrangement, and but for a ferromagnet set the film's thinning and inner displacements and each slab's far face, which DFT holds as they are. r²SCAN+rVV10 in our DFT code (PAW, 480 eV, dipole correction) relaxed up to 6 Å on each side of the interface, and the same atoms of each slab alone, for up to three pairs of endings. The values are those of the pair with the highest work of separation less what its two cuts cost in the potential. Band edges are those of the unstrained bulk crystals in HSE06, plus any spin–orbit shift from r²SCAN in VASP, lined up by the atoms' potentials in each slab's middle, and followed to the interface along any field there.", "check_against_measurements": {"summary": "The barriers were compared with published measurements on 249 pairs, whatever face was measured and with a pair's two barriers related by its measured gap, and were 0.45 eV off for electrons and 0.53 for holes (root mean square), with the largest misses on wide gaps. Their differences between two substrates under one metal beat predicting none, though for electrons only narrowly without the gaps of over 5 eV, but those between two metals on one substrate didn't: they were 0.44 eV off against 0.38, though 70% of those measured at 0.2 eV or more had the right sign. The works were compared with those of 62 pairs, mostly from liquid drops on ceramics or glass and then raised by 28% (the median by which the solid metals' calculated surface energies exceed their liquids' measured surface tensions), and were 0.76 J/m² too high on average, most of all on nitrides, SiC and diamond, and their differences were worse than predicting none (1.04 against 0.54 J/m²). The dipole is unchecked. Where two metals' barriers were calculated to differ by 0.65 eV or more, the measured difference was typically a third of that, so a ranking of metals is the calculation's, and may not hold in real contacts. The 25 electron barriers that were calculated at 0.6 eV or less, with 1.5 eV or more for holes, were 0.5 eV too low on average. About a fifth of the library was added after this comparison: most of its magnets, ordered alloys and semimetals, every crystal of over 24 atoms, and those with Pr, Nd or a noble gas. Eleven electron barriers with those metals, seven of them Cr's, were then 0.77 eV off, or 0.43 without Cr on BN, which was 2.2 eV too low. Three more were stopped unfinished.", "properties": {"electron barrier": {"bar": "missed, with an error in a change of substrate of 0.63 eV, against a bar of 0.40 and 1.31 for predicting no change", "least_change_taken_as_resolved": "0.65 eV"}, "hole barrier": {"bar": "missed, with an error in a change of substrate of 0.80 eV, against a bar of 0.40 and 1.71 for predicting no change", "least_change_taken_as_resolved": "0.8 eV"}}, "failed": {"a barrier's change between two metals on one substrate": "an error of 0.44 eV, against a bar of 0.40 and 0.38 for predicting no change", "work of separation": "an error in a change of 1.04 J/m², against a bar of 0.45 and 0.54 for predicting no change"}}, "known_limit": "Against measurements of liquid metals on crystals with a gap, this method's works of separation did worse than predicting no change. They are those of ideal, clean faces, and can be many times the measured ones, above all on diamond, SiC and nitrides. Our DFT code often warns that a k-mesh, which is shifted off Γ, lacks the crystal's symmetry. For 107 bulk crystals with that warning, the HSE06 gaps were within 0.1 eV of VASP's. Its effect on the slabs is untested.", "warnings": ["Nothing tests whether the two crystals would react, or whether this interface could be grown. Other faces, endings or oxygen contents can give very different values."], "caution": "Some of these results are doubtful; see the notes after them.", "substrate": {"formula": "Ta3N5", "space_group": "Cmcm", "lattice_lengths_A": [3.874, 10.24, 10.272], "face": "(110)", "cells_in_the_ending": 1, "outer_planes_before_relaxing": "N₃, Ta₃ at 0.6 Å, N₂ at 0.9 Å, N₂ at 1.3 Å", "hse06_gap_eV": 2.24, "spin_orbit_coupling_included": true, "bare_ionisation_energy_eV": 6.24, "bare_electron_affinity_eV": 4.01}, "film": {"formula": "NbIr", "space_group": "P4/mmm", "lattice_lengths_A": [2.853, 2.853, 3.857], "face": "(101)", "cells_in_the_ending": 1, "outer_planes_before_relaxing": "NbIr, NbIr at 2.3 Å", "bare_work_function_eV": 4.38}, "fit": "4 cells of NbIr(101) on 1 of Ta₃N₅(110), with [1-1-1] along [1-10], in 56.2 Å² and 160 atoms; the film is strained by +5.0% and −2.1% in the plane and −1.0% along its normal", "values": {"electron_barrier_eV": 0.21, "hole_barrier_eV": 2.02, "work_of_separation_J_per_m2": 2.98, "shortest_distance_across_A": 2.06, "interface_dipole_eV": 0.15}, "standard_errors": {"electron_barrier_eV": 0.2, "hole_barrier_eV": 0.2}, "definitions": {"electron_barrier_eV": "The substrate's conduction edge less the Fermi level.", "hole_barrier_eV": "The Fermi level less the substrate's valence edge.", "work_of_separation_J_per_m2": "The energy to part the interface into two relaxed slabs, with the film still strained.", "shortest_distance_across_A": "The shortest distance between an atom of the substrate and one of the film.", "interface_dipole_eV": "How far joining raises the film's levels against the substrate's, from where a common vacuum level puts them.", "standard_errors": "Rough allowances for tied endings, a field in a slab or charge in r²SCAN's bands. They aren't statistical, and leave out the method's own error."}, "search": ["the learned potential PET-MAD, with D3's dispersion, relaxed 32 placings, and has a work of separation of 2.96 J/m² for this one", "Ta₃N₅ ends, before relaxing and in one cell of its face, in N₃, Ta₃ at 0.6 Å, N₂ at 0.9 Å, N₂ at 1.3 Å", "NbIr ends, before relaxing and in one cell of its face, in NbIr, NbIr at 2.3 Å"], "other_endings": [], "bonding": "shortest distance across 2.06 Å (Ir–N, the film's atom first); contacts within 1.17 times their covalent radii and 0.7 Å of both atoms' shortest: Ir–N 3.6 per nm² at 2.06–2.10 Å, Nb–N 16.0 per nm² at 2.13–2.69 Å, Ir–Ta 5.3 per nm² at 2.57–3.26 Å, Nb–Ta 3.6 per nm² at 2.69–2.93 Å", "structure": {"cell_A": [[5.474, 0.0, 0.0], [0.0, 10.272, 0.0], [0.0, 0.0, 50.4]], "symbols": "N N N Ta Ta Ta N N N N Ta Ta Ta N N N N N N Ta Ta Ta N N N N Ta Ta Ta N N N N N N Ta Ta Ta N N N N Ta Ta Ta N N N N N N Ta Ta Ta N N N N Ta Ta Ta N N N N N N Ta Ta Ta N N N N Ta Ta Ta N N N N N N Ta Ta Ta N N N N Ta Ta Ta N N N N N N Ta Ta Ta N N N N Ta Ta Ta N N N Nb Ir Nb Ir Nb Ir Nb Ir Nb Ir Nb Ir Nb Ir Nb Ir Nb Ir Nb Ir Nb Ir Nb Ir Nb Ir Nb Ir Nb Ir Nb Ir Nb Ir Nb Ir Nb Ir Nb Ir Nb Ir Nb Ir Nb Ir Nb Ir", "substrate_atoms": 112, "positions_from_the_learned_potential_A": [[0.02, 9.51, 6.67], [0.02, 5.9, 6.67], [0.72, 2.57, 6.97], [0.86, 7.7, 7.21], [1.36, 4.5, 7.39], [1.37, 0.64, 7.39], [2.43, 9.01, 7.51], [2.42, 6.4, 7.51], [3.3, 1.21, 7.87], [3.3, 3.93, 7.87], [4.07, 5.76, 8.15], [4.07, 9.65, 8.15], [4.64, 2.57, 8.43], [5.16, 7.7, 8.7], [0.37, 0.75, 8.96], [0.37, 4.38, 8.96], [3.91, 9.51, 10.26], [3.91, 5.9, 10.26], [4.57, 2.57, 10.52], [4.96, 7.7, 10.72], [0.09, 4.53, 10.95], [0.09, 0.61, 10.95], [0.92, 9.05, 11.31], [0.92, 6.36, 11.3], [1.83, 1.22, 11.57], [1.83, 3.91, 11.57], [2.66, 5.75, 11.89], [2.66, 9.66, 11.89], [3.27, 2.57, 12.12], [3.65, 7.7, 12.26], [4.33, 0.76, 12.52], [4.33, 4.38, 12.52], [2.53, 9.52, 13.91], [2.53, 5.89, 13.91], [3.21, 2.57, 14.17], [3.6, 7.7, 14.31], [4.2, 4.52, 14.54], [4.2, 0.62, 14.54], [5.03, 9.05, 14.85], [5.03, 6.36, 14.85], [0.46, 1.22, 15.2], [0.46, 3.91, 15.2], [1.29, 5.75, 15.51], [1.29, 9.66, 15.51], [1.89, 2.57, 15.74], [2.28, 7.7, 15.88], [2.96, 0.76, 16.14], [2.96, 4.38, 16.14], [1.16, 9.52, 17.53], [1.16, 5.89, 17.53], [1.84, 2.57, 17.79], [2.23, 7.7, 17.94], [2.83, 4.52, 18.16], [2.83, 0.62, 18.16], [3.66, 9.05, 18.48], [3.66, 6.36, 18.48], [4.56, 1.22, 18.82], [4.56, 3.91, 18.82], [5.39, 5.75, 19.13], [5.39, 9.66, 19.13], [0.52, 2.57, 19.36], [0.91, 7.7, 19.51], [1.59, 0.76, 19.77], [1.59, 4.38, 19.77], [5.26, 9.52, 21.15], [5.26, 5.89, 21.15], [0.47, 2.57, 21.41], [0.86, 7.7, 21.56], [1.46, 4.52, 21.79], [1.46, 0.62, 21.79], [2.29, 9.05, 22.1], [2.29, 6.36, 22.1], [3.19, 1.22, 22.44], [3.19, 3.91, 22.44], [4.02, 5.75, 22.76], [4.02, 9.66, 22.76], [4.63, 2.57, 22.99], [5.01, 7.7, 23.13], [0.22, 0.76, 23.39], [0.22, 4.38, 23.39], [3.89, 9.52, 24.78], [3.89, 5.89, 24.78], [4.58, 2.57, 25.04], [4.96, 7.7, 25.18], [0.09, 4.52, 25.41], [0.09, 0.62, 25.41], [0.92, 9.05, 25.72], [0.91, 6.36, 25.74], [1.83, 1.23, 26.05], [1.83, 3.91, 26.07], [2.64, 5.76, 26.34], [2.66, 9.67, 26.31], [3.29, 2.55, 26.59], [3.6, 7.69, 26.72], [4.33, 0.78, 27.06], [4.35, 4.38, 27.05], [2.51, 9.54, 28.33], [2.45, 5.85, 28.43], [3.23, 2.58, 28.7], [3.52, 7.7, 28.76], [4.07, 4.56, 29.0], [4.08, 0.64, 29.11], [4.95, 9.05, 29.2], [4.92, 6.41, 29.45], [0.43, 1.18, 29.75], [0.33, 3.95, 29.91], [1.2, 5.85, 30.09], [1.21, 9.58, 29.8], [1.81, 2.63, 30.16], [2.31, 7.71, 30.39], [2.73, 0.58, 30.78], [3.08, 4.51, 30.85], [5.02, 3.92, 43.73], [2.26, 3.97, 43.58], [2.84, 2.66, 41.35], [4.21, 5.13, 41.53], [1.47, 1.64, 39.13], [2.84, 4.21, 39.13], [4.13, 3.3, 36.86], [1.39, 3.3, 36.86], [2.82, 2.19, 34.64], [4.1, 4.96, 34.37], [4.93, 3.79, 31.99], [2.18, 3.69, 32.55], [3.65, 6.49, 43.73], [0.89, 6.54, 43.58], [1.47, 5.23, 41.35], [2.84, 7.7, 41.53], [0.11, 4.2, 39.13], [1.47, 6.77, 39.13], [2.76, 5.86, 36.86], [0.02, 5.87, 36.86], [1.33, 4.82, 34.76], [2.61, 7.41, 34.54], [3.6, 6.41, 31.91], [0.78, 6.19, 32.62], [2.28, 9.06, 43.73], [4.99, 9.11, 43.58], [0.1, 7.8, 41.35], [1.48, 10.26, 41.53], [4.21, 6.77, 39.13], [0.11, 9.34, 39.13], [1.39, 8.43, 36.86], [4.13, 8.43, 36.86], [5.26, 7.53, 34.63], [1.34, 10.01, 34.55], [2.44, 8.79, 32.27], [5.08, 8.82, 32.38], [0.91, 1.35, 43.73], [3.62, 1.41, 43.58], [4.21, 0.09, 41.35], [0.11, 2.56, 41.53], [2.84, 9.34, 39.13], [4.21, 1.64, 39.13], [0.02, 0.73, 36.86], [2.76, 0.73, 36.86], [4.07, 10.03, 34.58], [0.04, 2.4, 34.4], [0.94, 1.03, 32.21], [3.84, 1.31, 32.3]], "relaxed_positions_A": [[0.02, 9.51, 6.67], [0.02, 5.9, 6.67], [0.72, 2.57, 6.97], [0.86, 7.7, 7.21], [1.36, 4.5, 7.39], [1.37, 0.64, 7.39], [2.43, 9.01, 7.51], [2.42, 6.4, 7.51], [3.3, 1.21, 7.87], [3.3, 3.93, 7.87], [4.07, 5.76, 8.15], [4.07, 9.65, 8.15], [4.64, 2.57, 8.43], [5.16, 7.7, 8.7], [0.37, 0.75, 8.96], [0.37, 4.38, 8.96], [3.91, 9.51, 10.26], [3.91, 5.9, 10.26], [4.57, 2.57, 10.52], [4.96, 7.7, 10.72], [0.09, 4.53, 10.95], [0.09, 0.61, 10.95], [0.92, 9.05, 11.31], [0.92, 6.36, 11.3], [1.83, 1.22, 11.57], [1.83, 3.91, 11.57], [2.66, 5.75, 11.89], [2.66, 9.66, 11.89], [3.27, 2.57, 12.12], [3.65, 7.7, 12.26], [4.33, 0.76, 12.52], [4.33, 4.38, 12.52], [2.53, 9.52, 13.91], [2.53, 5.89, 13.91], [3.21, 2.57, 14.17], [3.6, 7.7, 14.31], [4.2, 4.52, 14.54], [4.2, 0.62, 14.54], [5.03, 9.05, 14.85], [5.03, 6.36, 14.85], [0.46, 1.22, 15.2], [0.46, 3.91, 15.2], [1.29, 5.75, 15.51], [1.29, 9.66, 15.51], [1.89, 2.57, 15.74], [2.28, 7.7, 15.88], [2.96, 0.76, 16.14], [2.96, 4.38, 16.14], [1.16, 9.52, 17.53], [1.16, 5.89, 17.53], [1.84, 2.57, 17.79], [2.23, 7.7, 17.94], [2.83, 4.52, 18.16], [2.83, 0.62, 18.16], [3.66, 9.05, 18.48], [3.66, 6.36, 18.48], [4.56, 1.22, 18.82], [4.56, 3.91, 18.82], [5.39, 5.75, 19.13], [5.39, 9.66, 19.13], [0.52, 2.57, 19.36], [0.91, 7.7, 19.51], [1.59, 0.76, 19.77], [1.59, 4.38, 19.77], [5.26, 9.52, 21.15], [5.26, 5.89, 21.15], [0.47, 2.57, 21.41], [0.86, 7.7, 21.56], [1.46, 4.52, 21.79], [1.46, 0.62, 21.79], [2.29, 9.05, 22.1], [2.29, 6.36, 22.1], [3.19, 1.22, 22.44], [3.19, 3.91, 22.44], [4.02, 5.75, 22.76], [4.02, 9.66, 22.76], [4.63, 2.57, 22.99], [5.01, 7.7, 23.13], [0.22, 0.76, 23.39], [0.22, 4.38, 23.39], [3.89, 9.52, 24.78], [3.89, 5.89, 24.78], [4.58, 2.57, 25.04], [4.96, 7.7, 25.18], [0.09, 4.52, 25.41], [0.09, 0.62, 25.41], [0.92, 9.05, 25.7], [0.91, 6.37, 25.75], [1.83, 1.24, 26.04], [1.83, 3.92, 26.05], [2.64, 5.75, 26.37], [2.65, 9.67, 26.34], [3.28, 2.54, 26.61], [3.6, 7.69, 26.72], [4.33, 0.76, 27.04], [4.36, 4.38, 27.04], [2.47, 9.56, 28.33], [2.46, 5.83, 28.43], [3.21, 2.58, 28.67], [3.5, 7.72, 28.77], [4.08, 4.55, 29.02], [4.02, 0.67, 29.12], [4.9, 9.04, 29.21], [4.87, 6.41, 29.58], [0.37, 1.18, 29.79], [0.33, 3.94, 29.9], [1.19, 5.83, 30.1], [1.15, 9.58, 29.79], [1.86, 2.63, 30.23], [2.25, 7.74, 30.35], [2.68, 0.64, 30.77], [3.08, 4.45, 30.84], [5.16, 3.97, 43.76], [2.39, 4.03, 43.61], [2.98, 2.71, 41.38], [4.35, 5.18, 41.56], [1.61, 1.69, 39.17], [2.98, 4.26, 39.17], [4.27, 3.35, 36.89], [1.53, 3.35, 36.89], [2.92, 2.27, 34.71], [4.26, 5.01, 34.37], [4.94, 3.73, 31.99], [2.22, 3.71, 32.61], [3.79, 6.54, 43.76], [1.03, 6.59, 43.61], [1.61, 5.28, 41.38], [2.98, 7.75, 41.56], [0.25, 4.26, 39.17], [1.61, 6.83, 39.17], [2.9, 5.92, 36.89], [0.16, 5.92, 36.89], [1.49, 4.89, 34.81], [2.86, 7.5, 34.5], [3.68, 6.33, 31.89], [0.86, 6.17, 32.62], [2.42, 9.11, 43.76], [5.13, 9.16, 43.61], [0.24, 7.85, 41.38], [1.62, 10.32, 41.56], [4.35, 6.82, 39.17], [0.25, 9.4, 39.17], [1.53, 8.48, 36.89], [4.27, 8.49, 36.89], [5.55, 7.56, 34.73], [1.52, 10.1, 34.5], [2.28, 8.7, 32.26], [5.0, 8.75, 32.49], [1.05, 1.4, 43.76], [3.76, 1.46, 43.61], [4.35, 0.14, 41.38], [0.25, 2.61, 41.56], [2.98, 9.39, 39.17], [4.35, 1.69, 39.17], [0.16, 0.78, 36.89], [2.9, 0.78, 36.89], [4.26, 10.07, 34.68], [0.14, 2.42, 34.42], [0.84, 1.03, 32.14], [3.78, 1.24, 32.41]], "largest_force_eV_per_A": 0.074}, "notes_on_the_results": {"warnings": ["The Fermi level has reached r²SCAN's own conduction band, whose carriers hold it back, so the barriers are less sure. The edges are read just behind the relaxed atoms."]}, "run_times": ["structure search with the learned potential PET-MAD and D3 (160 atoms): 344 s on 16 vCPUs (AMD EPYC).", "r²SCAN+rVV10 potentials and edges of a bulk crystal in our DFT code (16 atoms): 6 s on 16 vCPUs (AMD EPYC).", "HSE06 band edges of a bulk crystal in our DFT code (16 atoms): 13 s on 16 vCPUs (AMD EPYC).", "r²SCAN+rVV10 relaxation of a slab in our DFT code, 3 runs (48 to 160 atoms): 65 to 702 s each on 16 vCPUs (AMD EPYC).", "r²SCAN+rVV10 single point of a slab in our DFT code (160 atoms): 485 s on 60 vCPUs (AMD EPYC).", "r²SCAN+rVV10 single point of a slab in our DFT code, 2 runs (48 to 112 atoms): 63 to 113 s each on 16 vCPUs (AMD EPYC)."]}